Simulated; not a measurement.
{"formula": "Sr2WN3", "space_group": "P-1", "property": "band gap", "method": {"name": "HSE06, without phonons or spin–orbit coupling, but for the values that name the coupling", "program": "dft", "known_error": "In our tests on 150 semiconductors to which it gave 1 to 4 eV, HSE06 missed the measured gap by 0.3 eV on average, and was up to about 1 eV too narrow in ionic ones."}, "notes": ["HSE06's band edges were sought on its k-mesh, at points where the ground state's bands lie at or near their edges, and where its own levels pointed to a narrower gap. So a place that symmetry doesn't fix is usually taken from those bands, and is only rough.", "The change that spin–orbit coupling makes to the gap is from HSE06 made self-consistent with it.", "Coordinates of k are in the reciprocal axes of the conventional cell."], "structure": {"cell": {"a": 5.939, "b": 6.154, "c": 6.884, "alpha": 72.69, "beta": 68.51, "gamma": 63.92}, "sites": [["Sr", "2i", 0.0822, 0.1923, 0.1815], ["Sr", "2i", 0.3457, 0.5648, 0.2892], ["W", "2i", 0.3482, 0.0629, 0.6935], ["N", "2i", 0.0988, 0.3662, 0.7548], ["N", "2i", 0.3129, 0.9036, 0.4917], ["N", "2i", 0.4106, 0.829, 0.9239]], "relaxed_in": "r²SCAN", "starting_structure": "a guess, made by putting other elements into another crystal's structure, and relaxing or resizing it with learned potentials"}, "values": {"band_gap_eV": 1.71, "gap_type": "indirect", "valence_top_at": "near k = (0, 0.24, −0.39)", "conduction_bottom_at": "near k = (0.04, −0.29, 0.19)", "least_direct_gap_eV": 1.75, "least_direct_gap_at": "near k = (0.03, −0.3, 0.21)", "band_gap_with_spin_orbit_eV": 1.72, "least_direct_gap_with_spin_orbit_eV": 1.76}, "ground_state": {"method": "r²SCAN", "program": "dft", "energy_above_hull_meV_per_atom": 31, "band_gap_eV": 1.15, "band_gap_with_spin_orbit_eV": 1.16, "magnetic_order": "none"}, "notes_on_the_results": {"notes": ["At their nearest, the two edges' k-points lie 0.22 Å⁻¹ apart."]}, "run_times": {"this_property": ["HSE06 single point with band energies, 2 runs (12 atoms): 23 s (3×3×3 k-mesh, bands at 3 k-points) and 28 s (80 k-points, bands at 7 k-points) on 16 vCPUs (AMD EPYC).", "HSE06+SOC single point with band energies (12 atoms, 3×3×3 k-mesh, bands at 3 k-points): 2.1 min on 16 vCPUs (AMD EPYC).", "Together these used 48 vCPU-minutes."]}}